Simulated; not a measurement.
{"series": "Adsorption of oxidants on Ge(100)-(2×1), with one Cl on each dimer atom", "what_changes": "the oxidant", "about": "These values are gathered from the members' own records, and the series may have further members that aren't given here. A pair of members is compared in the methods that have both. The methods disagree on it if two put it in opposite orders, each by more than any stated margin, and it's otherwise too close to tell if one is within that margin. Signs are counted likewise. A percentage is null where the mean size is within the margin. Agreement between methods doesn't show that they're right.", "quantities": [{"quantity": "adsorption energy, in eV", "methods_and_checks": ["Plane-wave PAW DFT, with one adsorbate in a periodic slab's cell. A learned potential proposed the poses, r²SCAN+rVV10 relaxed the best, and the other functionals took its lowest structure, which they relaxed again on metals and left as it was elsewhere, so another form may be lower in them. Each value is for the lowest structure found in which the adsorbate stays whole, counted from the clean slab and the free adsorbate, and is negative for binding. A member that reacted in every start, or in effect in its lowest structure, is missing. Reactions weren't searched for and no barrier was calculated, so a member with no remark on a lower product may be only metastable too. Members can also differ in their cell, as each one's coverage shows, and unlike surfaces in their slab's thickness and in how fully they're ended."], "members": [{"member": "H2O", "note": "0.8 per nm²; hydrogen-bonded, reaching below the outermost atoms; its class is unchecked against measurements", "r²SCAN+rVV10": -0.58, "rev-vdW-DF2": -0.5, "RPBE-D3": -0.42, "HSE06-D3": -0.5, "ωB97M-V": -0.61}, {"member": "O2", "note": "0.8 per nm²; O bonded to the surface's Ge at 1.78 Å, with 1 Ge–Ge and 1 Ge–Cl bonds of the slab opened, reaching below the outermost atoms; the search also met a lower product of a reaction, at -1.21 eV in r²SCAN+rVV10; its class is unchecked against measurements; its own record has a doubt", "r²SCAN+rVV10": -0.32, "rev-vdW-DF2": -0.4, "RPBE-D3": 0.05, "HSE06-D3": -0.02, "ωB97M-V": -0.45}, {"member": "N2O", "note": "0.8 per nm²; no bond to the surface, reaching below the outermost atoms; its class is unchecked against measurements", "r²SCAN+rVV10": -0.29, "rev-vdW-DF2": -0.16, "RPBE-D3": -0.08, "HSE06-D3": -0.21, "ωB97M-V": -0.39}, {"member": "CO2", "note": "0.8 per nm²; no bond to the surface, reaching below the outermost atoms; its class is unchecked against measurements", "r²SCAN+rVV10": -0.33, "rev-vdW-DF2": -0.19, "RPBE-D3": -0.11, "HSE06-D3": -0.24, "ωB97M-V": -0.39}], "agreement": {"margin": 0.05, "all methods": {"on_each_member's_sign": {"agree": 3, "disagree": 0, "too_close_to_tell": 1}, "on_each_pair's_order": {"agree": 3, "disagree": 2, "too_close_to_tell": 1}}, "rev-vdW-DF2 against r²SCAN+rVV10": {"on_each_member's_sign": {"agree": 4, "disagree": 0}, "on_each_pair's_order": {"agree": 3, "disagree": 0, "too_close_to_tell": 3}, "mean_difference": 0.0675, "mean_absolute_difference_as_percent_of_the_mean_size": 28.3, "mean_absolute_difference_in_changes_between_members_as_percent_of_their_mean_size": 80.7}, "RPBE-D3 against r²SCAN+rVV10": {"on_each_member's_sign": {"agree": 3, "disagree": 0, "too_close_to_tell": 1}, "on_each_pair's_order": {"agree": 3, "disagree": 0, "too_close_to_tell": 3}, "mean_difference": 0.24, "mean_absolute_difference_as_percent_of_the_mean_size": 63.2, "mean_absolute_difference_in_changes_between_members_as_percent_of_their_mean_size": 72.7}, "HSE06-D3 against r²SCAN+rVV10": {"on_each_member's_sign": {"agree": 3, "disagree": 0, "too_close_to_tell": 1}, "on_each_pair's_order": {"agree": 3, "disagree": 0, "too_close_to_tell": 3}, "mean_difference": 0.137, "mean_absolute_difference_as_percent_of_the_mean_size": 36.2, "mean_absolute_difference_in_changes_between_members_as_percent_of_their_mean_size": 76.1}, "ωB97M-V against r²SCAN+rVV10": {"on_each_member's_sign": {"agree": 4, "disagree": 0}, "on_each_pair's_order": {"agree": 3, "disagree": 0, "too_close_to_tell": 3}, "mean_difference": -0.08, "mean_absolute_difference_as_percent_of_the_mean_size": 21.1, "mean_absolute_difference_in_changes_between_members_as_percent_of_their_mean_size": 38.6}}}]}